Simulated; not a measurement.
{"series": "Selective deposition: HfCl₄ [hafnium tetrachloride] on a layer of BuCN [pentanenitrile] on each surface", "what_changes": "the surface", "about": "These values are gathered from the members' own records, and the series may have further members that aren't given here. A pair of members is compared in the methods that have both. The methods disagree on it if two put it in opposite orders, each by more than any stated margin, and it's otherwise too close to tell if one is within that margin. Signs are counted likewise. A percentage is null where the mean size is within the margin. Agreement between methods doesn't show that they're right.", "quantities": [{"quantity": "the whole precursor's adsorption energy on the full layer, in eV", "methods_and_checks": ["Plane-wave PAW DFT on slabs in the DFT code. Learned potentials proposed the structures, r²SCAN+rVV10 converged them, and any other method is a single point on those. Energies have no zero-point terms. Each member has the fastest of its searched reactions, by transition-state theory at 250 °C and 10 Pa, so the sort can change along the series. A product can fall back until its by-product leaves, or until a further step uses it up, which is assumed to take a second. An H atom that splits off an arriving molecule on a metal is assumed not to return. The layer is one packing in a small periodic cell, on an ideal slab, and a missing molecule repeats in every cell. A real layer has a range of gaps, and boundaries and dirt, and can spread aside to make room. A co-reactant can also change it, as by hydrolysing a silane's remaining ligands. So these numbers don't say whether a real film grows. No barrier in a layer has been checked against a measurement. Forty cases on layers were searched again, from another seed and with twice the effort. In r²SCAN+rVV10, 76 bound states moved by 0.06 eV on average (5% of the binding), and three were lower by 0.2 to 0.9 eV. 126 reactions' tops moved by 0.15 eV (13% of their mean distance from the gas's level): 12 were lower by 0.2 to 1.3 eV, and 14 higher by 0.2 to 1.0. So the fastest rate at 250 °C moved over a hundredfold on 17 of 75 faces. Both searches share their potentials and their rules for sites, and can miss the same path. These are calculated steps on ideal slabs, and no forecast of whether or where a film grows, even where the methods agree. A rule that we built on such steps called 22 of 50 published cases of selective deposition rightly (44%), where always saying “no selectivity” gets 25."], "members": [{"member": "bare Ru(0001)", "r²SCAN+rVV10": -2.29, "rev-vdW-DF2": -1.92, "optB88-vdW": -2.16}, {"member": "bare W(110)", "note": "It binds more strongly beyond a barrier to its entry.", "r²SCAN+rVV10": -0.53, "rev-vdW-DF2": -0.45, "optB88-vdW": -0.63}], "agreement": {"margin": 0.1, "all methods": {"on_each_member's_sign": {"agree": 2, "disagree": 0}, "on_each_pair's_order": {"agree": 1, "disagree": 0}}, "rev-vdW-DF2 against r²SCAN+rVV10": {"on_each_member's_sign": {"agree": 2, "disagree": 0}, "on_each_pair's_order": {"agree": 1, "disagree": 0}, "mean_difference": 0.225, "mean_absolute_difference_as_percent_of_the_mean_size": 16.0, "mean_absolute_difference_in_changes_between_members_as_percent_of_their_mean_size": 16.5}, "optB88-vdW against r²SCAN+rVV10": {"on_each_member's_sign": {"agree": 2, "disagree": 0}, "on_each_pair's_order": {"agree": 1, "disagree": 0}, "mean_difference": 0.015, "mean_absolute_difference_as_percent_of_the_mean_size": 8.2, "mean_absolute_difference_in_changes_between_members_as_percent_of_their_mean_size": 13.1}}}, {"quantity": "the whole precursor's adsorption energy on the layer with one molecule missing, in eV", "methods_and_checks": ["Plane-wave PAW DFT on slabs in the DFT code. Learned potentials proposed the structures, r²SCAN+rVV10 converged them, and any other method is a single point on those. Energies have no zero-point terms. Each member has the fastest of its searched reactions, by transition-state theory at 250 °C and 10 Pa, so the sort can change along the series. A product can fall back until its by-product leaves, or until a further step uses it up, which is assumed to take a second. An H atom that splits off an arriving molecule on a metal is assumed not to return. The layer is one packing in a small periodic cell, on an ideal slab, and a missing molecule repeats in every cell. A real layer has a range of gaps, and boundaries and dirt, and can spread aside to make room. A co-reactant can also change it, as by hydrolysing a silane's remaining ligands. So these numbers don't say whether a real film grows. No barrier in a layer has been checked against a measurement. Forty cases on layers were searched again, from another seed and with twice the effort. In r²SCAN+rVV10, 76 bound states moved by 0.06 eV on average (5% of the binding), and three were lower by 0.2 to 0.9 eV. 126 reactions' tops moved by 0.15 eV (13% of their mean distance from the gas's level): 12 were lower by 0.2 to 1.3 eV, and 14 higher by 0.2 to 1.0. So the fastest rate at 250 °C moved over a hundredfold on 17 of 75 faces. Both searches share their potentials and their rules for sites, and can miss the same path. These are calculated steps on ideal slabs, and no forecast of whether or where a film grows, even where the methods agree. A rule that we built on such steps called 22 of 50 published cases of selective deposition rightly (44%), where always saying “no selectivity” gets 25."], "members": [{"member": "bare Ru(0001)", "r²SCAN+rVV10": -3.6, "rev-vdW-DF2": -3.05, "optB88-vdW": -3.14}, {"member": "bare W(110)", "r²SCAN+rVV10": -2.48, "rev-vdW-DF2": -2.15, "optB88-vdW": -2.17}], "agreement": {"margin": 0.1, "all methods": {"on_each_member's_sign": {"agree": 2, "disagree": 0}, "on_each_pair's_order": {"agree": 1, "disagree": 0}}, "rev-vdW-DF2 against r²SCAN+rVV10": {"on_each_member's_sign": {"agree": 2, "disagree": 0}, "on_each_pair's_order": {"agree": 1, "disagree": 0}, "mean_difference": 0.44, "mean_absolute_difference_as_percent_of_the_mean_size": 14.5, "mean_absolute_difference_in_changes_between_members_as_percent_of_their_mean_size": 19.6}, "optB88-vdW against r²SCAN+rVV10": {"on_each_member's_sign": {"agree": 2, "disagree": 0}, "on_each_pair's_order": {"agree": 1, "disagree": 0}, "mean_difference": 0.385, "mean_absolute_difference_as_percent_of_the_mean_size": 12.7, "mean_absolute_difference_in_changes_between_members_as_percent_of_their_mean_size": 13.4}}}]}